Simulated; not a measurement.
{"series": "Adsorption of compounds of C on hydroxylated anatase TiO₂(001), with 4.7 terminal OH per nm²", "what_changes": "the ligands", "about": "These values are gathered from the members' own records, and the series may have further members that aren't given here. A pair of members is compared in the methods that have both. The methods disagree on it if two put it in opposite orders, each by more than any stated margin, and it's otherwise too close to tell if one is within that margin. Signs are counted likewise. A percentage is null where the mean size is within the margin. Agreement between methods doesn't show that they're right.", "quantities": [{"quantity": "adsorption energy, in eV", "methods_and_checks": ["Plane-wave PAW DFT, with one adsorbate in a periodic slab's cell. A learned potential proposed the poses, r²SCAN+rVV10 relaxed the best, and the other functionals took its lowest structure, which they relaxed again on metals and left as it was elsewhere, so another form may be lower in them. Each value is for the lowest structure found in which the adsorbate stays whole, counted from the clean slab and the free adsorbate, and is negative for binding. A member that reacted in every start, or in effect in its lowest structure, is missing. Reactions weren't searched for and no barrier was calculated, so a member with no remark on a lower product may be only metastable too. Members can also differ in their cell, as each one's coverage shows, and unlike surfaces in their slab's thickness and in how fully they're ended."], "members": [{"member": "CH4", "note": "0.8 per nm²; no bond to the surface; its class is unchecked against measurements", "r²SCAN+rVV10": -0.19, "rev-vdW-DF2": -0.15, "RPBE-D3": -0.21, "HSE06-D3": -0.21, "ωB97M-V": -0.18}, {"member": "CH3F", "note": "0.8 per nm²; hydrogen-bonded; its class is unchecked against measurements", "r²SCAN+rVV10": -0.41, "rev-vdW-DF2": -0.36, "RPBE-D3": -0.36, "HSE06-D3": -0.38, "ωB97M-V": -0.37}, {"member": "CH2F2", "note": "0.8 per nm²; no bond to the surface; its class is unchecked against measurements", "r²SCAN+rVV10": -0.38, "rev-vdW-DF2": -0.28, "RPBE-D3": -0.3, "HSE06-D3": -0.34, "ωB97M-V": -0.39}, {"member": "CHF3", "note": "0.8 per nm²; no bond to the surface; its class is unchecked against measurements", "r²SCAN+rVV10": -0.36, "rev-vdW-DF2": -0.26, "RPBE-D3": -0.27, "HSE06-D3": -0.32, "ωB97M-V": -0.37}, {"member": "CF4", "note": "0.8 per nm²; no bond to the surface; its class is unchecked against measurements", "r²SCAN+rVV10": -0.28, "rev-vdW-DF2": -0.18, "RPBE-D3": -0.17, "HSE06-D3": -0.21, "ωB97M-V": -0.26}], "agreement": {"margin": 0.05, "all methods": {"on_each_member's_sign": {"agree": 5, "disagree": 0}, "on_each_pair's_order": {"agree": 6, "disagree": 0, "too_close_to_tell": 4}}, "rev-vdW-DF2 against r²SCAN+rVV10": {"on_each_member's_sign": {"agree": 5, "disagree": 0}, "on_each_pair's_order": {"agree": 6, "disagree": 0, "too_close_to_tell": 4}, "mean_difference": 0.078, "mean_absolute_difference_as_percent_of_the_mean_size": 24.1, "mean_absolute_difference_in_changes_between_members_as_percent_of_their_mean_size": 31.5}, "RPBE-D3 against r²SCAN+rVV10": {"on_each_member's_sign": {"agree": 5, "disagree": 0}, "on_each_pair's_order": {"agree": 6, "disagree": 0, "too_close_to_tell": 4}, "mean_difference": 0.062, "mean_absolute_difference_as_percent_of_the_mean_size": 21.6, "mean_absolute_difference_in_changes_between_members_as_percent_of_their_mean_size": 55.6}, "HSE06-D3 against r²SCAN+rVV10": {"on_each_member's_sign": {"agree": 5, "disagree": 0}, "on_each_pair's_order": {"agree": 6, "disagree": 0, "too_close_to_tell": 4}, "mean_difference": 0.032, "mean_absolute_difference_as_percent_of_the_mean_size": 12.3, "mean_absolute_difference_in_changes_between_members_as_percent_of_their_mean_size": 35.2}, "ωB97M-V against r²SCAN+rVV10": {"on_each_member's_sign": {"agree": 5, "disagree": 0}, "on_each_pair's_order": {"agree": 7, "disagree": 0, "too_close_to_tell": 3}, "mean_difference": 0.01, "mean_absolute_difference_as_percent_of_the_mean_size": 5.6, "mean_absolute_difference_in_changes_between_members_as_percent_of_their_mean_size": 24.1}}}]}